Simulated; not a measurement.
{"formula": "Ra2PtThO6", "space_group": "Fm-3m", "property": "orbital make-up of the electronic states", "method": {"name": "r²SCAN, with Löwdin's projections of the states", "program": "our DFT code", "known_error": "In our tests on 61 crystals, our DFT code and VASP agreed within 0.05 eV on a centre and 1 point on a share nine times in ten, but another choice of orbitals often changes a share by 10 to 60% of itself, and typically moves a centre by 0.1 eV, or by 0.3 for an early metal's d and 0.7 for a metal's p."}, "notes": ["Our DFT code projects the states on free atoms' orbitals, made orthogonal by Löwdin's method, and our own script averages over energy, so counts and shares are approximate.", "A shell's centre is the mean energy of the middle 80% of its filled states, over all its element's atoms, and its marks are the means around their 10% and 90% points. Its count includes its share of the bonds, so a formally empty shell has one too.", "What a shell has below the lowest energy that is counted, as in the 2s bands of N, O and F, is left out, so its count can be short.", "Energies are from the valence-band top, and states are counted down to −12 eV. A shell may have gaps between its marks, so its centre is a mean and needn't be a level. Weight in a distant band can pull a mark far out, and the centre too.", "The shares of the highest filled and the lowest empty state are means over any states that are degenerate with them. Those within 0.3 eV can differ, since a flatter band nearby can outweigh that state.", "In reality the 5f states of Th are much changed by spin–orbit coupling and by correlation, which are left out, so their figures are only a rough guide.", "The rest of the states lies in shells that aren't named, such as most elements' outer s, or in no orbital, as between the atoms. Most metals' empty p shells aren't projected on, so their neighbours' counts and shares take in part of that weight.", "The empty d shell of Ra is projected on for the shares, and not for the counts.", "The d shells of Ra and Th are wide enough to take in part of the neighbours' states, so their weight in the filled states can be too high.", "The f shell of Th is empty in the free atom, so its count is mixed in from other states, and its weight in the filled states depends much on the projection.", "r²SCAN puts the empty f levels of Th too low, so their share of the lowest empty states can be too high.", "These states are calculated without spin–orbit coupling, which would split Pt 5d, Th 5f and Th 6d.", "The remaining notes are on the crystal's structure and ground state.", "Nearly all the compounds of Ra from which the hull is built are copies of like elements' compounds, so a missing competing phase is likelier than usual.", "In our tests on compounds of Rh, Ir, Pd, Pt or Au with oxygen or a halogen, the gap in r²SCAN was typically 30 to 50% narrower than HSE06's, which may itself be too wide.", "With spin–orbit coupling a gap in r²SCAN is usually too narrow, so it needn't be nearer the real one than the gap without."], "structure": {"cell": {"a": 8.614}, "sites": [["Ra", "8c", 0.25, 0.25, 0.25], ["Pt", "4a", 0, 0, 0], ["Th", "4b", 0.5, 0.5, 0.5], ["O", "24e", 0.2361, 0, 0]], "relaxed_in": "r²SCAN", "starting_structure": "a guess, made by putting other elements into another crystal's structure, with its cell estimated from like compounds, by learned potentials and a fit to DFT's volumes"}, "values": {"filled_shells": {"Pt 5d": {"electrons_per_atom": 7.6, "centre_eV": -3.37, "lower_mark_eV": -5.6, "upper_mark_eV": -0.2}, "Th 6d": {"electrons_per_atom": 1.7, "centre_eV": -3.55, "lower_mark_eV": -8.1, "upper_mark_eV": -1.3}, "Th 5f": {"electrons_per_atom": 0.8, "centre_eV": -2.39, "lower_mark_eV": -5.0, "upper_mark_eV": -0.7}, "O 2p": {"electrons_per_atom": 5.0, "centre_eV": -2.64, "lower_mark_eV": -5.2, "upper_mark_eV": -0.9}}, "shares_within_0.3_eV_of_the_valence_band_top_percent": {"O 2p": 50, "Pt 5d": 43, "Ra 6d": 3, "Th 5f": 2, "the rest": 2}, "shares_within_0.3_eV_of_the_conduction_band_bottom_percent": {"Pt 5d": 48, "O 2p": 30, "Th 6d": 7, "Th 5f": 3, "the rest": 12}, "shares_of_the_highest_filled_state_percent": {"O 2p": 53, "Pt 5d": 43, "Ra 6d": 2, "the rest": 1}, "shares_of_the_lowest_empty_state_percent": {"Pt 5d": 50, "O 2p": 27, "Th 6d": 10, "the rest": 12}}, "ground_state": {"method": "r²SCAN", "program": "our DFT code", "energy_above_hull_meV_per_atom": 0, "magnetic_order": "none"}, "run_times": {"this_property": ["Our DFT code, r²SCAN single point with density of states, 2 runs (10 atoms, 5×5×5 k-mesh, 11×11×11 k-mesh for the density of states): 7 to 11 s each on 16 vCPUs (Intel Xeon).", "Of these, the runs added for the analysis of the shells (methods run: r²SCAN) used 2.9 vCPU-minutes.", "Of these, the runs added for the analysis of the band edges (methods run: r²SCAN) used 1.9 vCPU-minutes.", "A calculation may also rest on runs that weren't added for it."]}}